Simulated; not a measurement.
{"property": "nucleation of a metal on a surface: a small cluster, flat against heaped", "metal": "In", "atoms": 4, "substrate": "Ru(0001), with a full layer of H in fcc hollows", "series": ["In clusters on Ru(0001), with a full layer of H in fcc hollows, by the number of atoms", "Clusters of 4 atoms on Ru(0001), with a full layer of H in fcc hollows, by the metal", "Clusters of 4 In atoms, by the substrate"], "slab": "The slab was cut from the bulk crystal, with 4 atomic layers. The lowest 2 are held at the bulk's places. Its cell has 80 atoms.", "method": "Plane-wave PAW DFT, with a dipole correction, a 3×3 k-mesh and 0.15 eV of Gaussian smearing, from which the energies are extrapolated to none. r²SCAN+rVV10 (cutoff 510 eV) chose the structures. RPBE (510 eV) and PBEsol (510 eV) relaxed those again wherever they give a value, with no wider search. All are on r²SCAN+rVV10's lattice. In the DFT code each final energy had a search for lower electronic states with collinear spins, which doesn't try every magnetic order. There is no spin–orbit, zero-point or thermal term, and no vibrations were calculated. The free atom is in each method's lowest state, which needn't be the real atom's.", "search": "The learned potentials PET-MAD-S v1.6.0 and PET-OMat-S v1.0.0 (with D3) and a third one relaxed 450 random, grown and altered starts, and any that split or came within 4.3 Å of its periodic image was dropped. r²SCAN+rVV10 at 450 eV on a 2×2 k-mesh shifted off Γ began to relax 19 of their low structures, and went on with 7, of which 3 had the full settings. A potential also chose some of the relaxations' steps, but every structure here ends on DFT's own forces (at most 0.06 eV/Å, or 0.08 in the other relaxed methods).", "definitions": "A cluster is heaped if an atom sits on top of others, or stands over 1.2 Å above one and clearly further from the slab, so an upright one counts. Any other is called flat, and can be tilted, puckered or even three-dimensional. Either may be a saddle. One under which a bond of the slab has parted counts apart, as reacted. Reactions, alloying and defects weren't searched for. But for their difference, the energies are of the lower of flat and heaped, and a positive binding is a gain.", "known_errors": "This method missed our own marks against measurements. In r²SCAN+rVV10, dimers' binding on metals had a median error of 47% (0.09 eV; always guessing the measured median gives 34%), too strong in 6 of 14, with the right sign in 10 of 11 changes over 0.1 eV. Lone atoms' binding, nearly all on metals, had a median error of 26% (0.53 eV; always guessing the measured median gives 15%), too strong in 21 of 26, with the right sign in 48 of 62 changes over 0.1 eV. Whether the flat cluster of six is the lower gave the observed wetting in 50 of 59 pairs, and wrongly said 'wets' in 9 and 'does not wet' in 0, while guessing that metals alone are wetted gets 50. No nitride, silica or passivated face was among these. A search of twice the effort from another seed, on 25 random pairs of this sort, ended over 0.1 eV lower for 8 of 129 structures and as much higher for 1 (by at most 1.2 eV, or 11% of that one's binding against free atoms). It found 6 forms that the first hadn't, and missed 3. With a denser mesh (and a metal one layer thicker) or a wider sheet, the binding per atom of 12 clusters of four against free atoms moved by at most 0.09 eV (2%). Heaped less flat moved by at most 0.11 eV (10% of its mean size), but for one case whose new search missed the lowest heap, by 2.0 eV.", "energies_eV": {"heaped less flat, for the whole cluster (positive if flat is lower)": {"r²SCAN+rVV10": 0.32, "RPBE": 0.19, "PBEsol": 0.25}, "binding per atom, against lone adatoms": {"r²SCAN+rVV10": 0.06, "RPBE": -0.05, "PBEsol": 0.08}, "binding of the last atom, against a lone adatom": {"r²SCAN+rVV10": 0.08, "RPBE": -0.09, "PBEsol": 0.09}, "binding per atom, against free atoms": {"r²SCAN+rVV10": 2.62, "RPBE": 1.85, "PBEsol": 2.64}, "binding against two clusters, of 2 and 2 atoms": {"r²SCAN+rVV10": 0.17, "RPBE": -0.05, "PBEsol": 0.19}}, "agreement_on_the_sign": {"heaped less flat, for the whole cluster (positive if flat is lower)": "all 3 methods agree", "binding per atom, against lone adatoms": "the methods disagree"}, "structures_in_r²SCAN+rVV10": {"surface_cell_ang": [[10.79, 0.0], [-5.39, 9.34]], "flat": {"shape": "planar", "raised_atoms": 0, "distances_between_neighbours_ang": [3.17, 3.21, 3.22, 3.38], "each_atom's_nearest_in_the_slab_ang": ["H 2.26, H 2.30, H 2.41", "H 2.27, H 2.29", "H 2.26, H 2.30", "H 2.26, H 2.29, H 2.60"], "heights_over_the_clean_slab's_highest_atom_but_H_ang": [2.68, 2.8, 2.77, 2.76], "largest_move_of_a_slab_atom_but_H_ang": 0.04, "bader_charge_e": 1.6, "atoms'_Hirshfeld_moments_muB": [0.0, 0.0, 0.0, 0.0], "moment_of_the_cell_muB": 0.0, "work_function_eV": 4.25, "binding_within_the_cluster_lifted_off_and_frozen_eV": 4.24, "binding_of_that_frozen_cluster_to_the_slab_eV": 6.24, "distance_to_its_periodic_image_ang": 4.4, "atoms_from_its_middle_ang": ["In -0.39 -0.63 -0.07", "In -3.54 -0.88 0.05", "In 2.83 -0.70 0.02", "In 1.10 2.21 0.01"], "nearest_slab_atoms_ang": ["H 3.81 0.30 -1.75", "H 2.48 2.59 -1.74", "H -0.27 -2.16 -1.74", "H -2.96 -2.14 -1.74", "H -0.33 2.59 -1.74", "H -4.35 0.30 -1.75", "H -1.67 0.32 -1.73", "H 2.41 -2.14 -1.73", "H 1.11 0.27 -1.72", "Ru -4.33 -1.33 -2.73", "Ru 3.77 -1.33 -2.73", "Ru 1.07 3.37 -2.73", "H -5.68 -2.08 -1.70", "Ru -1.63 -1.32 -2.73", "Ru 1.07 -1.33 -2.72", "Ru -0.28 1.03 -2.73", "H 1.07 4.90 -1.71", "Ru 2.43 1.03 -2.73"]}, "heaped": {"shape": "three-dimensional", "raised_atoms": 1, "distances_between_neighbours_ang": [3.1, 3.1, 3.1, 3.36, 3.36, 3.36], "each_atom's_nearest_in_the_slab_ang": ["H 2.20, H 2.20, H 2.51", "H 2.20, H 2.20, H 2.52", "H 4.02", "H 2.20, H 2.20, H 2.52"], "heights_over_the_clean_slab's_highest_atom_but_H_ang": [2.63, 2.63, 5.05, 2.63], "largest_move_of_a_slab_atom_but_H_ang": 0.06, "bader_charge_e": 1.4, "atoms'_Hirshfeld_moments_muB": [0.0, 0.0, 0.0, 0.0], "moment_of_the_cell_muB": 0.0, "work_function_eV": 4.16, "binding_within_the_cluster_lifted_off_and_frozen_eV": 4.68, "binding_of_that_frozen_cluster_to_the_slab_eV": 5.49, "distance_to_its_periodic_image_ang": 7.4, "atoms_from_its_middle_ang": ["In 1.68 -0.97 -0.61", "In -1.68 -0.97 -0.60", "In 0.00 0.00 1.81", "In 0.00 1.94 -0.60"], "nearest_slab_atoms_ang": ["H -2.75 0.06 -2.23", "H -1.42 2.35 -2.23", "H 2.76 0.06 -2.23", "H 1.33 -2.42 -2.23", "H -1.32 -2.41 -2.23", "H 1.43 2.35 -2.23", "H 0.00 0.00 -2.21", "Ru 2.71 -1.57 -3.18", "Ru -2.71 -1.57 -3.18", "Ru 0.00 3.13 -3.18", "H -4.03 -2.33 -2.17", "H 0.00 4.66 -2.17", "H 4.04 -2.33 -2.17", "Ru 0.00 -1.57 -3.22", "Ru 1.36 0.78 -3.22", "Ru -1.35 0.78 -3.22"]}}, "lone_adatom": {"binding_against_the_free_atom_eV": {"r²SCAN+rVV10": 2.56, "RPBE": 1.9, "PBEsol": 2.56}, "in_r²SCAN+rVV10": {"each_atom's_nearest_in_the_slab_ang": ["H 2.36, H 2.37, H 2.37"], "heights_over_the_clean_slab's_highest_atom_but_H_ang": [2.76], "largest_move_of_a_slab_atom_but_H_ang": 0.02, "bader_charge_e": 0.55, "atoms'_Hirshfeld_moments_muB": [0.0], "moment_of_the_cell_muB": 0.0, "work_function_eV": 4.59}}, "free_atom's_unpaired_electrons": {"r²SCAN+rVV10": 1.0, "RPBE": 1.0, "PBEsol": 1.0}, "clean_slab_in_r²SCAN+rVV10": {"work_function_eV": 5.06}, "other_runs": "Those of the lone adatom, the clean slab and the other references are in this pair's record of two atoms, and each smaller cluster's in its own.", "run_times": ["relaxations with a learned potential, and not DFT, 5 runs (84 atoms): 1 to 13 s each on one shared H100.", "search for a cluster's structures on the learned potential PET-MAD-S v1.6.0 (84 atoms): 375 s on 8 vCPUs (AMD EPYC).", "search for a cluster's structures on the learned potential PET-OMat-S v1.0.0 (84 atoms): 227 s on 8 vCPUs (Intel Xeon).", "r²SCAN+rVV10 points of a first look at a cluster, in the DFT code, 7 runs (84 atoms): 84 to 309 s each on 8 vCPUs (AMD EPYC, AMD EPYC 9755, Intel Xeon).", "r²SCAN+rVV10 points of a first look at a cluster (first steps chosen on PET-MAD-S v1.6.0, corrected to them), in the DFT code, 6 runs (84 atoms): 72 to 106 s each on 8 vCPUs (AMD EPYC, AMD EPYC 9755, Intel Xeon).", "r²SCAN+rVV10 points of a first look at a cluster (first steps chosen on PET-OMat-S v1.0.0, corrected to them), in the DFT code, 6 runs (84 atoms): 86 to 151 s each on 8 vCPUs (AMD EPYC, AMD EPYC 9755, Intel Xeon).", "r²SCAN+rVV10 points that relax a cluster (first steps chosen on PET-MAD-S v1.6.0, corrected to them), in the DFT code, 3 runs (84 atoms): 45 to 138 s each on 8 vCPUs (AMD EPYC).", "r²SCAN+rVV10 points that relax a cluster (first steps chosen on PET-OMat-S v1.0.0, corrected to them), in the DFT code (84 atoms): 71 s on 8 vCPUs (Intel Xeon).", "r²SCAN+rVV10 points that relax a cluster, with the search for lower states (first steps chosen on PET-MAD-S v1.6.0, corrected to them), in the DFT code, 2 runs (84 atoms): 835 to 1,573 s each on 16 vCPUs (AMD EPYC, Intel Xeon).", "r²SCAN+rVV10 points that relax a cluster, with the search for lower states, in the DFT code (84 atoms): 1,617 s on 16 vCPUs (Intel Xeon).", "RPBE points that relax a cluster, with the search for lower states (first steps chosen on PET-MAD-S v1.6.0, corrected to them), in the DFT code, 2 runs (84 atoms): 360 to 744 s each on 16 vCPUs (AMD EPYC).", "PBEsol points that relax a cluster, with the search for lower states (first steps chosen on PET-MAD-S v1.6.0, corrected to them), in the DFT code, 2 runs (84 atoms): 558 to 618 s each on 16 vCPUs (Intel Xeon).", "r²SCAN+rVV10 single points of a cluster lifted off its slab, with the search for lower states, in the DFT code, 2 runs (4 atoms): 223 to 258 s each on 8 vCPUs (AMD EPYC, Intel Xeon)."]}